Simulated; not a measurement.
{"material": "Cmcm TiSi₂(021) on Pbca ZnAs(100)", "family": "metals on semiconductors and insulators", "design": {"substrate": "ZnAs", "film": "TiSi2 Cmcm", "fit": 1}, "method": "One abrupt interface between two stoichiometric slabs in vacuum, at 0 K, with the film strained to the substrate. Indices are on the axes of each space group's standard setting. Each crystal was relaxed beforehand in r²SCAN+rVV10 in VASP. The learned potential PET-MAD ranked its faces and endings, and with D3 chose the arrangement, and but for magnetic metals and some other magnets set the film's thinning and inner displacements and each slab's far face, which DFT holds as they are. r²SCAN+rVV10 in our DFT code (PAW, 480 eV, dipole correction) relaxed up to 6 Å on each side of the interface, and the same atoms of each slab alone, for up to three pairs of endings. The values are those of the pair with the highest work of separation less the cost of its two cuts, which is the potential's less what the bare slabs gain in DFT. Band edges are those of the unstrained bulk crystals in HSE06, plus any spin–orbit shift, lined up by the atoms' potentials in each slab's middle, and followed to the interface along any field there. The spin–orbit shifts of ZnAs are from r²SCAN in VASP.", "check_against_measurements": {"summary": "The barriers were compared with published measurements on 249 pairs, whatever face was measured and with a pair's two barriers related by its measured gap, and were 0.45 eV off for electrons and 0.53 for holes (root mean square), with the largest misses on wide gaps. Their differences between two substrates under one metal beat predicting none, though for electrons only narrowly without the gaps of over 5 eV, but those between two metals on one substrate didn't: they were 0.44 eV off against 0.38, though 70% of those measured at 0.2 eV or more had the right sign. The works were compared with those of 62 pairs, mostly from liquid drops on ceramics or glass and then raised by 28% (the median by which the solid metals' calculated surface energies exceed their liquids' measured surface tensions), and were 0.76 J/m² too high on average, most of all on nitrides, SiC and diamond, and their differences were worse than predicting none (1.04 against 0.54 J/m²). The dipole is unchecked. Where two metals' barriers were calculated to differ by 0.65 eV or more, the measured difference was typically a third of that, so a ranking of metals is the calculation's, and may not hold in real contacts. The 25 electron barriers that were calculated at 0.6 eV or less, with 1.5 eV or more for holes, were 0.5 eV too low on average. About a fifth of the library was added after this comparison: most of its magnets, ordered alloys and semimetals, every crystal of over 24 atoms, and those with Pr, Nd or a noble gas. Eleven electron barriers with those metals, seven of them Cr's, were then 0.77 eV off, or 0.43 without Cr on BN, which was 2.2 eV too low. Three more were stopped unfinished.", "properties": {"electron barrier": {"bar": "missed, with an error in a change of substrate of 0.63 eV, against a bar of 0.40 and 1.31 for predicting no change", "least_change_taken_as_resolved": "0.65 eV"}, "hole barrier": {"bar": "missed, with an error in a change of substrate of 0.80 eV, against a bar of 0.40 and 1.71 for predicting no change", "least_change_taken_as_resolved": "0.8 eV"}}, "failed": {"a barrier's change between two metals on one substrate": "an error of 0.44 eV, against a bar of 0.40 and 0.38 for predicting no change", "work of separation": "an error in a change of 1.04 J/m², against a bar of 0.45 and 0.54 for predicting no change"}}, "known_limit": "Against measurements of liquid metals on crystals with a gap, this method's works of separation did worse than predicting no change. They are those of ideal, clean faces, and can be many times the measured ones, above all on diamond, SiC and nitrides.", "warnings": ["Nothing tests how far the two crystals would react in time, or whether this interface could be grown. Other faces, endings or oxygen contents can give very different values."], "caution": "Some of these results are doubtful; see the notes after them.", "substrate": {"formula": "ZnAs", "space_group": "Pbca", "lattice_lengths_A": [5.661, 7.215, 7.531], "face": "(100)", "cells_in_the_ending": 1, "outer_planes_before_relaxing": "As₂, Zn₂ at 0.6 Å, Zn₂ at 1.0 Å, As₂ at 1.6 Å", "on_the_relaxed_bare_face": "each element's outermost atom lies at a depth of 0.0 Å for As and 1.1 Å for Zn", "hse06_gap_eV": 0.91, "r2scan_rvv10_gap_without_spin_orbit_coupling_eV": 0.78, "spin_orbit_coupling_included": true, "bare_ionisation_energy_eV": 5.2, "bare_electron_affinity_eV": 4.29}, "film": {"formula": "TiSi2", "space_group": "Cmcm", "lattice_lengths_A": [3.522, 13.501, 3.563], "face": "(021)", "cells_in_the_ending": 1, "outer_planes_before_relaxing": "Si, Si at 0.4 Å, Ti₂ at 1.2 Å, Si at 1.9 Å", "on_the_relaxed_bare_face": "each element's outermost atom lies at a depth of 0.0 Å for Si and 1.0 Å for Ti", "note": "The lattice lengths are the unstrained crystal's, and the bare levels the strained film's.", "bare_work_function_eV": 4.91}, "fit": "4 cells of TiSi₂(021) on 2 of ZnAs(100), with [100] along [010], in 108.7 Å² and 224 atoms; the film is strained by +2.4% and −1.3% in the plane and −0.4% along its normal", "values": {"electron_barrier_eV": 0.67, "hole_barrier_eV": 0.24, "work_of_separation_J_per_m2": 1.21, "shortest_distance_across_A": 2.32, "interface_dipole_eV": -0.05}, "standard_errors": {}, "definitions": {"electron_barrier_eV": "The substrate's conduction edge less the Fermi level.", "hole_barrier_eV": "The Fermi level less the substrate's valence edge.", "work_of_separation_J_per_m2": "The energy to part the interface into two relaxed slabs, with the film still strained.", "shortest_distance_across_A": "The shortest distance between an atom of the substrate and one of the film.", "interface_dipole_eV": "How far joining raises the film's levels against the substrate's, from where a common vacuum level puts them."}, "search": ["the learned potential PET-MAD, with D3's dispersion, relaxed 32 placings, and has a work of separation of 1.47 J/m² for this one", "ZnAs ends, before relaxing and in one cell of its face, in As₂, Zn₂ at 0.6 Å, Zn₂ at 1.0 Å, As₂ at 1.6 Å", "TiSi₂ ends, before relaxing and in one cell of its face, in Si, Si at 0.4 Å, Ti₂ at 1.2 Å, Si at 1.9 Å"], "other_endings": [], "bonding": "shortest distance across 2.32 Å (Si–As, the film's atom first); contacts within 1.17 times their covalent radii and 0.7 Å of both atoms' shortest: Si–As 3.7 per nm² at 2.32–2.62 Å, Si–Zn 7.4 per nm² at 2.39–2.71 Å, Ti–As 2.8 per nm² at 2.69–2.84 Å, Ti–Zn 3.7 per nm² at 2.80–3.16 Å", "structure": {"cell_A": [[7.215, 0.0, 0.0], [0.0, 15.061, 0.0], [0.0, 0.0, 48.0]], "symbols": "As As Zn Zn Zn Zn As As As As Zn Zn Zn Zn As As As As Zn Zn Zn Zn As As As As Zn Zn Zn Zn As As As As Zn Zn Zn Zn As As As As Zn Zn Zn Zn As As As As Zn Zn Zn Zn As As As As Zn Zn Zn Zn As As As As Zn Zn Zn Zn As As As As Zn Zn Zn Zn As As As As Zn Zn Zn Zn As As As As Zn Zn Zn Zn As As As As Zn Zn Zn Zn As As As As Zn Zn Zn Zn As As As As Zn Zn Zn Zn As As As As Zn Zn Zn Zn As As Si Si Ti Ti Si Si Si Si Ti Ti Si Si Si Si Ti Ti Si Si Si Si Ti Ti Si Si Si Si Ti Ti Si Si Si Si Ti Ti Si Si Si Si Ti Ti Si Si Si Si Ti Ti Si Si Si Si Ti Ti Si Si Si Si Ti Ti Si Si Si Si Ti Ti Si Si Si Si Ti Ti Si Si Si Si Ti Ti Si Si Si Si Ti Ti Si Si Si Si Ti Ti Si Si Si Si Ti Ti Si Si", "substrate_atoms": 128, "positions_from_the_learned_potential_A": [[4.18, 4.56, 6.76], [6.65, 0.8, 6.77], [0.92, 2.31, 7.87], [2.69, 6.08, 7.86], [6.12, 4.93, 8.17], [4.72, 1.16, 8.18], [3.15, 3.08, 8.44], [0.46, 6.85, 8.44], [4.13, 6.82, 9.82], [6.7, 3.06, 9.82], [0.83, 0.99, 10.45], [2.78, 4.75, 10.45], [6.38, 6.52, 10.78], [4.44, 2.76, 10.78], [3.08, 0.78, 11.41], [0.54, 4.55, 11.41], [4.14, 4.53, 12.65], [6.68, 0.76, 12.65], [0.84, 2.76, 13.21], [2.77, 6.53, 13.21], [6.38, 4.77, 13.65], [4.44, 1.0, 13.65], [3.07, 3.0, 14.21], [0.53, 6.77, 14.21], [4.14, 6.77, 15.48], [6.68, 3.0, 15.48], [0.84, 1.0, 16.04], [2.77, 4.77, 16.04], [6.38, 6.53, 16.48], [4.44, 2.76, 16.48], [3.07, 0.76, 17.04], [0.53, 4.53, 17.04], [4.14, 4.53, 18.31], [6.68, 0.76, 18.31], [0.84, 2.76, 18.87], [2.77, 6.53, 18.87], [6.38, 4.77, 19.31], [4.44, 1.0, 19.31], [3.07, 3.0, 19.87], [0.53, 6.77, 19.87], [4.14, 6.77, 21.14], [6.68, 3.0, 21.14], [0.84, 1.0, 21.7], [2.77, 4.77, 21.7], [6.38, 6.53, 22.14], [4.44, 2.76, 22.14], [3.07, 0.76, 22.7], [0.53, 4.53, 22.7], [4.15, 4.55, 23.94], [6.66, 0.76, 23.94], [0.82, 2.77, 24.47], [2.79, 6.55, 24.55], [6.38, 4.88, 24.87], [4.41, 1.04, 24.89], [3.05, 3.08, 25.5], [0.57, 6.75, 25.58], [4.24, 6.62, 26.67], [6.84, 3.1, 26.64], [0.51, 0.92, 27.32], [3.18, 4.63, 27.64], [6.43, 6.71, 27.68], [4.63, 2.39, 27.27], [2.71, 0.9, 28.35], [0.73, 4.67, 28.28], [4.18, 12.09, 6.76], [6.65, 8.33, 6.77], [0.92, 9.84, 7.87], [2.69, 13.61, 7.86], [6.12, 12.46, 8.17], [4.72, 8.69, 8.18], [3.15, 10.62, 8.44], [0.46, 14.38, 8.44], [4.13, 14.35, 9.82], [6.7, 10.59, 9.82], [0.83, 8.52, 10.45], [2.78, 12.28, 10.45], [6.38, 14.05, 10.78], [4.44, 10.29, 10.78], [3.08, 8.31, 11.41], [0.54, 12.08, 11.41], [4.14, 12.06, 12.65], [6.68, 8.3, 12.65], [0.84, 10.29, 13.21], [2.77, 14.06, 13.21], [6.38, 12.3, 13.65], [4.44, 8.54, 13.65], [3.07, 10.53, 14.21], [0.53, 14.3, 14.21], [4.14, 14.3, 15.48], [6.68, 10.53, 15.48], [0.84, 8.54, 16.04], [2.77, 12.3, 16.04], [6.38, 14.06, 16.48], [4.44, 10.29, 16.48], [3.07, 8.3, 17.04], [0.53, 12.06, 17.04], [4.14, 12.06, 18.31], [6.68, 8.3, 18.31], [0.84, 10.29, 18.87], [2.77, 14.06, 18.87], [6.38, 12.3, 19.31], [4.44, 8.54, 19.31], [3.07, 10.53, 19.87], [0.53, 14.3, 19.87], [4.14, 14.3, 21.14], [6.68, 10.53, 21.14], [0.84, 8.54, 21.7], [2.77, 12.3, 21.7], [6.38, 14.06, 22.14], [4.44, 10.29, 22.14], [3.07, 8.3, 22.7], [0.53, 12.06, 22.7], [4.07, 12.06, 24.01], [6.72, 8.3, 24.04], [0.86, 10.31, 24.54], [2.71, 14.09, 24.56], [6.32, 12.36, 24.89], [4.47, 8.59, 24.93], [3.06, 10.53, 25.59], [0.46, 14.29, 25.52], [3.94, 14.36, 26.88], [6.72, 10.56, 26.85], [0.76, 8.76, 28.1], [2.79, 12.23, 27.52], [5.97, 14.28, 28.2], [4.59, 10.41, 28.05], [3.25, 8.3, 28.1], [0.38, 12.5, 28.19], [6.4, 5.86, 41.24], [6.4, 9.29, 40.85], [0.99, 4.29, 40.2], [0.99, 7.45, 39.95], [0.99, 10.02, 39.37], [6.4, 5.64, 38.93], [6.4, 7.88, 38.15], [1.0, 3.35, 37.75], [0.99, 5.89, 37.09], [0.99, 9.13, 36.81], [6.4, 4.14, 36.2], [6.41, 7.21, 35.83], [6.41, 9.43, 35.01], [1.0, 4.96, 34.64], [0.99, 7.5, 33.99], [0.99, 10.74, 33.74], [6.41, 5.74, 33.09], [6.39, 8.8, 32.7], [0.97, 3.51, 31.93], [0.92, 6.56, 31.46], [1.02, 9.17, 30.98], [6.43, 4.79, 30.62], [6.45, 7.5, 29.95], [6.56, 10.58, 29.62], [4.6, 13.39, 41.24], [4.6, 1.76, 40.85], [6.4, 11.82, 40.2], [6.4, 14.98, 39.95], [6.41, 2.49, 39.37], [4.6, 13.17, 38.93], [4.6, 0.35, 38.15], [6.41, 10.88, 37.75], [6.4, 13.42, 37.09], [6.4, 1.6, 36.81], [4.6, 11.67, 36.2], [4.6, 14.74, 35.83], [4.6, 1.9, 35.01], [6.4, 12.49, 34.66], [6.41, 15.03, 34.02], [6.4, 3.2, 33.73], [4.6, 13.28, 33.1], [4.61, 1.26, 32.72], [6.39, 11.03, 31.94], [6.42, 14.06, 31.56], [6.35, 1.53, 30.87], [4.61, 12.3, 30.66], [4.6, 14.82, 30.13], [4.56, 3.27, 29.52], [2.8, 5.86, 41.24], [2.8, 9.29, 40.85], [4.6, 4.29, 40.2], [4.6, 7.45, 39.95], [4.6, 10.02, 39.37], [2.8, 5.64, 38.93], [2.8, 7.88, 38.15], [4.6, 3.35, 37.75], [4.6, 5.89, 37.09], [4.6, 9.13, 36.81], [2.8, 4.14, 36.2], [2.8, 7.21, 35.83], [2.8, 9.43, 35.01], [4.6, 4.95, 34.63], [4.61, 7.49, 33.99], [4.61, 10.73, 33.75], [2.8, 5.75, 33.06], [2.82, 8.79, 32.72], [4.61, 3.47, 31.86], [4.65, 6.55, 31.46], [4.57, 9.14, 30.88], [2.75, 4.75, 30.66], [2.79, 7.28, 30.14], [2.7, 10.71, 29.65], [0.99, 13.39, 41.24], [0.99, 1.76, 40.85], [2.8, 11.82, 40.2], [2.8, 14.98, 39.95], [2.8, 2.49, 39.37], [0.99, 13.17, 38.93], [0.99, 0.35, 38.15], [2.8, 10.88, 37.75], [2.8, 13.42, 37.09], [2.8, 1.6, 36.81], [0.99, 11.67, 36.2], [0.99, 14.74, 35.83], [0.99, 1.9, 35.01], [2.8, 12.49, 34.66], [2.79, 15.03, 34.01], [2.8, 3.2, 33.72], [0.99, 13.29, 33.14], [0.98, 1.26, 32.69], [2.82, 11.04, 31.95], [2.77, 14.07, 31.52], [2.85, 1.57, 30.94], [1.0, 12.33, 30.74], [0.98, 14.86, 29.94], [0.95, 2.81, 29.68]], "relaxed_positions_A": [[4.18, 4.56, 6.76], [6.65, 0.8, 6.77], [0.92, 2.31, 7.87], [2.69, 6.08, 7.86], [6.12, 4.93, 8.17], [4.72, 1.16, 8.18], [3.15, 3.08, 8.44], [0.46, 6.85, 8.44], [4.13, 6.82, 9.82], [6.7, 3.06, 9.82], [0.83, 0.99, 10.45], [2.78, 4.75, 10.45], [6.38, 6.52, 10.78], [4.44, 2.76, 10.78], [3.08, 0.78, 11.41], [0.54, 4.55, 11.41], [4.14, 4.53, 12.65], [6.68, 0.76, 12.65], [0.84, 2.76, 13.21], [2.77, 6.53, 13.21], [6.38, 4.77, 13.65], [4.44, 1.0, 13.65], [3.07, 3.0, 14.21], [0.53, 6.77, 14.21], [4.14, 6.77, 15.48], [6.68, 3.0, 15.48], [0.84, 1.0, 16.04], [2.77, 4.77, 16.04], [6.38, 6.53, 16.48], [4.44, 2.76, 16.48], [3.07, 0.76, 17.04], [0.53, 4.53, 17.04], [4.14, 4.53, 18.31], [6.68, 0.76, 18.31], [0.84, 2.76, 18.87], [2.77, 6.53, 18.87], [6.38, 4.77, 19.31], [4.44, 1.0, 19.31], [3.07, 3.0, 19.87], [0.53, 6.77, 19.87], [4.14, 6.77, 21.14], [6.68, 3.0, 21.14], [0.84, 1.0, 21.7], [2.77, 4.77, 21.7], [6.38, 6.53, 22.14], [4.44, 2.76, 22.14], [3.07, 0.76, 22.7], [0.53, 4.53, 22.7], [4.16, 4.53, 23.93], [6.65, 0.78, 23.92], [0.84, 2.75, 24.47], [2.83, 6.55, 24.57], [6.4, 4.85, 24.87], [4.4, 1.04, 24.89], [3.06, 3.08, 25.51], [0.58, 6.74, 25.54], [4.3, 6.62, 26.68], [6.87, 3.08, 26.64], [0.32, 0.8, 27.38], [3.18, 4.65, 27.66], [6.52, 6.77, 27.68], [4.64, 2.43, 27.31], [2.58, 0.88, 28.36], [0.74, 4.63, 28.28], [4.18, 12.09, 6.76], [6.65, 8.33, 6.77], [0.92, 9.84, 7.87], [2.69, 13.61, 7.86], [6.12, 12.46, 8.17], [4.72, 8.69, 8.18], [3.15, 10.62, 8.44], [0.46, 14.38, 8.44], [4.13, 14.35, 9.82], [6.7, 10.59, 9.82], [0.83, 8.52, 10.45], [2.78, 12.28, 10.45], [6.38, 14.05, 10.78], [4.44, 10.29, 10.78], [3.08, 8.31, 11.41], [0.54, 12.08, 11.41], [4.14, 12.06, 12.65], [6.68, 8.3, 12.65], [0.84, 10.29, 13.21], [2.77, 14.06, 13.21], [6.38, 12.3, 13.65], [4.44, 8.54, 13.65], [3.07, 10.53, 14.21], [0.53, 14.3, 14.21], [4.14, 14.3, 15.48], [6.68, 10.53, 15.48], [0.84, 8.54, 16.04], [2.77, 12.3, 16.04], [6.38, 14.06, 16.48], [4.44, 10.29, 16.48], [3.07, 8.3, 17.04], [0.53, 12.06, 17.04], [4.14, 12.06, 18.31], [6.68, 8.3, 18.31], [0.84, 10.29, 18.87], [2.77, 14.06, 18.87], [6.38, 12.3, 19.31], [4.44, 8.54, 19.31], [3.07, 10.53, 19.87], [0.53, 14.3, 19.87], [4.14, 14.3, 21.14], [6.68, 10.53, 21.14], [0.84, 8.54, 21.7], [2.77, 12.3, 21.7], [6.38, 14.06, 22.14], [4.44, 10.29, 22.14], [3.07, 8.3, 22.7], [0.53, 12.06, 22.7], [4.08, 12.07, 24.01], [6.74, 8.3, 24.02], [0.85, 10.32, 24.56], [2.69, 14.08, 24.54], [6.32, 12.35, 24.93], [4.49, 8.58, 24.94], [3.08, 10.52, 25.57], [0.44, 14.31, 25.48], [3.9, 14.41, 26.82], [6.71, 10.53, 26.85], [0.79, 8.88, 28.24], [2.82, 12.24, 27.49], [5.77, 13.98, 28.25], [4.6, 10.42, 28.15], [3.26, 8.28, 28.1], [0.44, 12.49, 28.14], [6.41, 5.85, 41.32], [6.41, 9.28, 40.94], [1.0, 4.28, 40.29], [1.0, 7.44, 40.04], [1.0, 10.01, 39.46], [6.41, 5.62, 39.02], [6.41, 7.86, 38.24], [1.0, 3.34, 37.83], [1.0, 5.88, 37.17], [1.0, 9.12, 36.9], [6.41, 4.13, 36.29], [6.41, 7.2, 35.92], [6.41, 9.42, 35.09], [1.0, 4.96, 34.69], [0.99, 7.51, 34.05], [1.0, 10.75, 33.8], [6.42, 5.74, 33.13], [6.4, 8.83, 32.78], [0.98, 3.51, 31.97], [0.93, 6.6, 31.46], [1.02, 9.2, 31.02], [6.43, 4.78, 30.66], [6.44, 7.5, 29.97], [6.58, 10.64, 29.65], [4.6, 13.38, 41.32], [4.61, 1.75, 40.94], [6.41, 11.81, 40.29], [6.41, 14.97, 40.04], [6.41, 2.48, 39.46], [4.6, 13.15, 39.02], [4.6, 0.33, 38.24], [6.41, 10.87, 37.83], [6.41, 13.41, 37.17], [6.41, 1.59, 36.9], [4.61, 11.66, 36.29], [4.61, 14.73, 35.92], [4.61, 1.89, 35.09], [6.41, 12.49, 34.72], [6.41, 15.05, 34.09], [6.4, 3.19, 33.79], [4.6, 13.29, 33.16], [4.6, 1.29, 32.79], [6.39, 11.03, 31.98], [6.41, 14.08, 31.59], [6.35, 1.57, 30.94], [4.62, 12.28, 30.7], [4.61, 14.84, 30.16], [4.57, 3.25, 29.56], [2.8, 5.85, 41.32], [2.8, 9.28, 40.94], [4.6, 4.28, 40.29], [4.6, 7.44, 40.04], [4.61, 10.01, 39.46], [2.8, 5.62, 39.02], [2.8, 7.86, 38.24], [4.61, 3.34, 37.83], [4.6, 5.88, 37.17], [4.61, 9.12, 36.9], [2.8, 4.13, 36.29], [2.8, 7.2, 35.92], [2.8, 9.42, 35.09], [4.6, 4.96, 34.69], [4.61, 7.51, 34.06], [4.61, 10.73, 33.82], [2.81, 5.77, 33.11], [2.82, 8.82, 32.79], [4.61, 3.49, 31.92], [4.65, 6.57, 31.47], [4.58, 9.17, 30.94], [2.79, 4.76, 30.71], [2.81, 7.29, 30.15], [2.68, 10.69, 29.7], [1.0, 13.38, 41.32], [1.0, 1.75, 40.94], [2.8, 11.81, 40.29], [2.8, 14.97, 40.04], [2.8, 2.48, 39.46], [1.0, 13.15, 39.02], [1.0, 0.33, 38.24], [2.8, 10.87, 37.83], [2.8, 13.41, 37.17], [2.8, 1.59, 36.9], [1.0, 11.66, 36.29], [1.0, 14.73, 35.92], [1.0, 1.89, 35.09], [2.8, 12.49, 34.71], [2.8, 15.05, 34.08], [2.8, 3.21, 33.79], [1.0, 13.31, 33.18], [1.0, 1.27, 32.76], [2.82, 11.07, 32.0], [2.77, 14.09, 31.53], [2.86, 1.58, 30.97], [0.98, 12.34, 30.77], [0.98, 14.85, 29.97], [0.99, 2.79, 29.7]], "largest_force_eV_per_A": 0.055}, "notes_on_the_results": {"warnings": ["The comparison with measurements had no search of the whole zone, and took every spin–orbit shift from r²SCAN, so it doesn't test how the edges of ZnAs are found here."]}, "run_times": ["structure search with the learned potential PET-MAD and D3 (224 atoms): 659 s on 16 vCPUs (AMD EPYC).", "r²SCAN+rVV10 potentials and edges of a bulk crystal in our DFT code (16 atoms): 7 s on 16 vCPUs (AMD EPYC).", "HSE06 band edges of a bulk crystal in our DFT code (16 atoms): 13 s on 16 vCPUs (AMD EPYC).", "r²SCAN+rVV10 relaxation of a slab in our DFT code, 3 runs (96 to 224 atoms): 87 to 1,584 s each on 16 vCPUs (AMD EPYC, Intel Xeon).", "r²SCAN+rVV10 single point of a slab in our DFT code (224 atoms): 287 s on 60 vCPUs (AMD EPYC).", "r²SCAN+rVV10 single point of a slab in our DFT code, 2 runs (96 to 128 atoms): 71 to 346 s each on 16 vCPUs (AMD EPYC, Intel Xeon).", "HSE06 band edges of ZnAs, at listed points and over the zone, in our DFT code (16 atoms): 15 s on 16 vCPUs (AMD EPYC)."]}